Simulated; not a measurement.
{"property": "nucleation of a metal on a surface: a small cluster, flat against heaped", "metal": "Ta", "atoms": 6, "substrate": "bare TiN(100)", "series": ["Ta clusters on bare TiN(100), by the number of atoms", "Clusters of 6 atoms on bare TiN(100), by the metal", "Clusters of 6 Ta atoms, by the substrate"], "slab": "The slab was cut from the bulk crystal, with 4 atomic layers. The lowest 2 are held at the bulk's places. Its cell has 104 atoms. ", "method": "Plane-wave PAW DFT, with a dipole correction, a 3×3 k-mesh and 0.15 eV of Gaussian smearing, from which the energies are extrapolated to none. r²SCAN+rVV10 (cutoff 510 eV) chose the structures. RPBE (510 eV) and PBEsol (510 eV) relaxed those again wherever they give a value, with no wider search. All are on r²SCAN+rVV10's lattice. In the DFT code each final energy had a search for lower electronic states with collinear spins, which doesn't try every magnetic order. There is no spin–orbit, zero-point or thermal term, and no vibrations were calculated. The free atom is in each method's lowest state, which needn't be the real atom's.", "search": "The learned potentials PET-MAD-S v1.6.0 and PET-OMat-S v1.0.0 (with D3) and a third one relaxed 490 random, grown and altered starts, and any that split or came within 4.3 Å of its periodic image was dropped. r²SCAN+rVV10 at 450 eV on a 2×2 k-mesh shifted off Γ began to relax 22 of their low structures, and went on with 5, of which 3 had the full settings. A potential also chose some of the relaxations' steps, but every structure here ends on DFT's own forces (at most 0.06 eV/Å, or 0.08 in the other relaxed methods).", "definitions": "A cluster is heaped if an atom sits on top of others, or stands over 1.2 Å above one and clearly further from the slab, so an upright one counts. Any other is called flat, and can be tilted, puckered or even three-dimensional. Either may be a saddle. One under which a bond of the slab has parted counts apart, as reacted. Reactions, alloying and defects weren't searched for. But for their difference, the energies are of the lower of flat and heaped, and a positive binding is a gain.", "known_errors": "This method missed our own marks against measurements. In r²SCAN+rVV10, dimers' binding on metals had a median error of 47% (0.09 eV; always guessing the measured median gives 34%), too strong in 6 of 14, with the right sign in 10 of 11 changes over 0.1 eV. Lone atoms' binding, nearly all on metals, had a median error of 26% (0.53 eV; always guessing the measured median gives 15%), too strong in 21 of 26, with the right sign in 48 of 62 changes over 0.1 eV. Whether the flat cluster of six is the lower gave the observed wetting in 50 of 59 pairs, and wrongly said 'wets' in 9 and 'does not wet' in 0, while guessing that metals alone are wetted gets 50. No nitride, silica or passivated face was among these. A search of twice the effort from another seed, on 25 random pairs of this sort, ended over 0.1 eV lower for 8 of 129 structures and as much higher for 1 (by at most 1.2 eV, or 11% of that one's binding against free atoms). It found 6 forms that the first hadn't, and missed 3. With a denser mesh (and a metal one layer thicker) or a wider sheet, the binding per atom of 12 clusters of four against free atoms moved by at most 0.09 eV (2%). Heaped less flat moved by at most 0.11 eV (10% of its mean size), but for one case whose new search missed the lowest heap, by 2.0 eV.", "doubts": ["Some of these results are doubtful; see the notes after them."], "energies_eV": {"heaped less flat, for the whole cluster (positive if flat is lower)": {"r²SCAN+rVV10": 1.3, "RPBE": 0.92, "PBEsol": 1.44}, "binding per atom, against lone adatoms": {"r²SCAN+rVV10": 2.37, "RPBE": 2.29, "PBEsol": 2.5}, "binding of the last atom, against a lone adatom": {"r²SCAN+rVV10": 3.35, "RPBE": 2.85, "PBEsol": 3.55}, "energy per atom over the bulk metal": {"r²SCAN+rVV10": 1.76, "RPBE": 1.77, "PBEsol": 1.7}, "binding per atom, against free atoms": {"r²SCAN+rVV10": 6.55, "RPBE": 5.71, "PBEsol": 7.23}, "binding against two clusters, of 4 and 2 atoms": {"r²SCAN+rVV10": 2.96, "RPBE": 2.61, "PBEsol": 2.79}, "binding against two clusters, of 3 and 3 atoms": {"r²SCAN+rVV10": 4.67, "RPBE": 4.22, "PBEsol": 4.63}}, "agreement_on_the_sign": {"heaped less flat, for the whole cluster (positive if flat is lower)": "all 3 methods agree", "binding per atom, against lone adatoms": "all 3 methods agree"}, "structures_in_r²SCAN+rVV10": {"surface_cell_ang": [[10.77, 0.0], [0.0, 10.77]], "flat": {"shape": "planar", "raised_atoms": 0, "distances_between_neighbours_ang": [2.53, 2.53, 2.62, 2.72, 2.72, 2.76, 2.76, 3.29, 3.29], "each_atom's_nearest_in_the_slab_ang": ["N 2.01", "N 2.05", "N 2.05", "N 2.10", "N 2.10", "N 2.01"], "heights_over_the_clean_slab's_highest_atom_but_H_ang": [1.92, 1.95, 1.95, 2.07, 2.07, 1.92], "largest_move_of_a_slab_atom_but_H_ang": 0.15, "bader_charge_e": 1.08, "atoms'_Hirshfeld_moments_muB": [0.4, 0.3, 0.3, 0.7, 0.7, 0.4], "moment_of_the_cell_muB": 3.5, "work_function_eV": 3.75, "binding_within_the_cluster_lifted_off_and_frozen_eV": 20.38, "binding_of_that_frozen_cluster_to_the_slab_eV": 18.91, "distance_to_its_periodic_image_ang": 5.5, "atoms_from_its_middle_ang": ["Ta -2.83 -1.65 -0.06", "Ta 1.19 -0.53 -0.03", "Ta -1.19 0.53 -0.03", "Ta 0.52 2.69 0.09", "Ta -0.52 -2.69 0.09", "Ta 2.83 1.64 -0.06"], "nearest_slab_atoms_ang": ["N 2.93 1.66 -2.06", "N -2.93 -1.66 -2.06", "N -1.28 0.81 -2.07", "N 1.28 -0.81 -2.07", "N 0.39 3.30 -1.91", "N -0.39 -3.30 -1.91", "Ti -0.82 -1.25 -2.11", "Ti 0.82 1.25 -2.11", "Ti 2.54 3.80 -2.01", "Ti -2.54 -3.80 -2.01", "Ti -3.41 0.46 -2.06", "Ti 3.41 -0.46 -2.06", "Ti -5.02 -2.11 -2.11", "Ti 5.02 2.11 -2.11", "Ti -1.76 2.95 -2.02", "Ti 1.76 -2.95 -2.02"]}, "heaped": {"shape": "three-dimensional", "raised_atoms": 1, "distances_between_neighbours_ang": [2.58, 2.6, 2.61, 2.62, 2.65, 2.67, 2.68, 2.92, 2.96, 3.28], "each_atom's_nearest_in_the_slab_ang": ["N 2.11", "N 2.11", "N 2.04", "N 1.98", "N 2.04", "Ti 4.18"], "heights_over_the_clean_slab's_highest_atom_but_H_ang": [2.07, 2.06, 2.03, 1.95, 1.95, 4.09], "largest_move_of_a_slab_atom_but_H_ang": 0.16, "bader_charge_e": 1.0, "atoms'_Hirshfeld_moments_muB": [0.1, -0.1, 0.1, -0.5, -0.2, 1.1], "moment_of_the_cell_muB": 0.8, "work_function_eV": 3.34, "binding_within_the_cluster_lifted_off_and_frozen_eV": 22.89, "binding_of_that_frozen_cluster_to_the_slab_eV": 15.11, "distance_to_its_periodic_image_ang": 4.5, "atoms_from_its_middle_ang": ["Ta 0.43 1.44 -0.29", "Ta 1.06 -1.78 -0.30", "Ta 2.73 0.19 -0.33", "Ta -3.58 0.88 -0.41", "Ta -1.33 -0.55 -0.41", "Ta 0.69 -0.18 1.73"], "nearest_slab_atoms_ang": ["N -3.78 1.03 -2.37", "N 2.89 0.22 -2.36", "N -1.32 -0.64 -2.45", "N 1.18 -2.29 -2.34", "N 0.36 1.91 -2.35", "Ti 0.78 -0.19 -2.45", "Ti -1.74 1.57 -2.40", "Ti -3.45 -1.14 -2.42", "Ti -5.83 0.65 -2.41", "Ti 2.49 2.40 -2.42", "Ti -0.95 -2.81 -2.43", "Ti 3.35 -1.95 -2.42", "Ti -4.21 3.18 -2.46"]}}, "lone_adatom": {"binding_against_the_free_atom_eV": {"r²SCAN+rVV10": 4.18, "RPBE": 3.42, "PBEsol": 4.73}, "in_r²SCAN+rVV10": {"each_atom's_nearest_in_the_slab_ang": ["N 1.90"], "heights_over_the_clean_slab's_highest_atom_but_H_ang": [1.8], "largest_move_of_a_slab_atom_but_H_ang": 0.11, "bader_charge_e": 0.1, "atoms'_Hirshfeld_moments_muB": [0.0], "moment_of_the_cell_muB": 0.0, "work_function_eV": 2.72}}, "free_atom's_unpaired_electrons": {"r²SCAN+rVV10": 3.0, "RPBE": 3.0, "PBEsol": 3.0}, "bulk_metal_cohesive_energy_eV": {"r²SCAN+rVV10": 8.3, "RPBE": 7.48, "PBEsol": 8.93}, "clean_slab_in_r²SCAN+rVV10": {"work_function_eV": 2.77}, "other_runs": "Those of the lone adatom, the clean slab and the other references are in this pair's record of two atoms, and each smaller cluster's in its own.", "notes_on_the_results": {"doubts": ["With 6 Ta a learned potential gave a lower structure that came too near its periodic image, such as an endless chain, so a larger cell may hold a lower and longer shape.", "The program questioned the state or energy of the flat cluster of 5 in r²SCAN+rVV10 (unconfirmed_state), the flat cluster of 5 in RPBE (unconfirmed_state) and the flat cluster in r²SCAN+rVV10 (unconfirmed_state)."]}, "run_times": ["relaxations with a learned potential, and not DFT, 5 runs (110 atoms): 2 to 23 s each on one shared H100.", "search for a cluster's structures on the learned potential PET-MAD-S v1.6.0 (110 atoms): 429 s on 8 vCPUs (AMD EPYC).", "search for a cluster's structures on the learned potential PET-OMat-S v1.0.0 (110 atoms): 326 s on 8 vCPUs (AMD EPYC).", "r²SCAN+rVV10 points of a first look at a cluster, in the DFT code, 10 runs (110 atoms): 85 to 354 s each on 8 vCPUs (AMD EPYC, Intel Xeon).", "r²SCAN+rVV10 points of a first look at a cluster (first steps chosen on PET-MAD-S v1.6.0, corrected to them), in the DFT code, 5 runs (110 atoms): 110 to 194 s each on 8 vCPUs (AMD EPYC, Intel Xeon).", "r²SCAN+rVV10 points of a first look at a cluster (first steps chosen on PET-OMat-S v1.0.0, corrected to them), in the DFT code, 7 runs (110 atoms): 91 to 159 s each on 8 vCPUs (AMD EPYC).", "r²SCAN+rVV10 points that relax a cluster (first steps chosen on PET-MAD-S v1.6.0, corrected to them), in the DFT code (110 atoms): 240 s on 8 vCPUs (Intel Xeon).", "r²SCAN+rVV10 points that relax a cluster (first steps chosen on PET-OMat-S v1.0.0, corrected to them), in the DFT code, 3 runs (110 atoms): 78 to 1,194 s each on 8 vCPUs (AMD EPYC, Intel Xeon).", "r²SCAN+rVV10 points that relax a cluster, with the search for lower states (first steps chosen on PET-MAD-S v1.6.0, corrected to them), in the DFT code (110 atoms): 7,075 s on 32 vCPUs (Intel Xeon).", "r²SCAN+rVV10 points that relax a cluster, with the search for lower states (first steps chosen on PET-OMat-S v1.0.0, corrected to them), in the DFT code, 2 runs (110 atoms): 1,385 to 2,764 s each on 32 vCPUs (AMD EPYC, Intel Xeon).", "RPBE points that relax a cluster, with the search for lower states (first steps chosen on PET-MAD-S v1.6.0, corrected to them), in the DFT code (110 atoms): 3,702 s on 32 vCPUs (Intel Xeon).", "PBEsol points that relax a cluster, with the search for lower states (first steps chosen on PET-MAD-S v1.6.0, corrected to them), in the DFT code (110 atoms): 1,001 s on 32 vCPUs (AMD EPYC).", "r²SCAN+rVV10 single points of a cluster lifted off its slab, with the search for lower states, in the DFT code, 2 runs (6 atoms): 2,007 to 3,182 s each on 8 vCPUs (Intel Xeon).", "RPBE points that relax a cluster, with the search for lower states (first steps chosen on PET-OMat-S v1.0.0, corrected to them), in the DFT code (110 atoms): 910 s on 32 vCPUs (Intel Xeon).", "PBEsol points that relax a cluster, with the search for lower states (first steps chosen on PET-OMat-S v1.0.0, corrected to them), in the DFT code (110 atoms): 1,027 s on 32 vCPUs (Intel Xeon)."]}